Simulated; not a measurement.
{"formula": "ZrIr6Si4", "space_group": "P-6m2", "property": "orbital make-up of the electronic states", "method": {"name": "r²SCAN, with Löwdin's projections of the states", "program": "our DFT code", "known_error": "In our tests on 61 crystals, our DFT code and VASP agreed within 0.05 eV on a centre and 1 point on a share nine times in ten, but another choice of orbitals often changes a share by 10 to 60% of itself, and typically moves a centre by 0.1 eV, or by 0.3 for an early metal's d and 0.7 for a metal's p."}, "notes": ["Our DFT code projects the states on free atoms' orbitals, made orthogonal by Löwdin's method, and our own script averages over energy, so counts and shares are approximate.", "A shell's centre is the mean energy of the middle 80% of its filled states, over all its element's atoms, and its marks are the means around their 10% and 90% points. Its count includes its share of the bonds, so a formally empty shell has one too.", "Energies are from the Fermi level, and states are counted down to −12 eV, or −17 for Zr 4d and Si 3p. A shell may have gaps between its marks, so its centre is a mean and needn't be a level. Weight in a distant band can pull a mark far out, and the centre too.", "Densities of states are of both spins, and are converged to about 5%, except beside narrow peaks and in dips. Those at the Fermi level are averaged over about 0.1 eV, so beside a steep edge they take in its tail.", "The rest of the states lies in shells that aren't named, such as most elements' outer s, or in no orbital, as between the atoms. Most metals' empty p shells aren't projected on, so their neighbours' counts and shares take in part of that weight.", "These states are calculated without spin–orbit coupling, which would split Ir 5d."], "structure": {"cell": {"a": 6.952, "c": 3.786}, "sites": [["Zr", "1a", 0, 0, 0], ["Ir", "3j", 0.5322, 0.4678, 0], ["Ir", "3k", 0.1941, 0.8059, 0.5], ["Si", "1c", "1/3", "2/3", 0], ["Si", "3k", 0.8032, 0.1968, 0.5]], "relaxed_in": "r²SCAN", "starting_structure": "a guess, made by putting other elements into another crystal's structure, and relaxing or resizing it with learned potentials"}, "values": {"filled_shells": {"Zr 4d": {"electrons_per_atom": 2.9, "centre_eV": -3.29, "lower_mark_eV": -7.2, "upper_mark_eV": -0.9}, "Ir 5d": {"electrons_per_atom": 8.1, "centre_eV": -3.84, "lower_mark_eV": -6.9, "upper_mark_eV": -1.5}, "Si 3p": {"electrons_per_atom": 2.8, "centre_eV": -5.37, "lower_mark_eV": -8.5, "upper_mark_eV": -1.9}}, "states_at_the_fermi_level_per_eV_per_atom": 0.45, "mean_states_per_eV_per_atom_in_ranges_from_the_fermi_level": {"−1.5 to 0 eV": 0.36, "−0.3 to 0 eV": 0.31, "0 to 0.3 eV": 0.43, "0 to 1.5 eV": 0.46}, "shares_at_the_fermi_level_percent": {"Ir 5d": 72, "Zr 4d": 11, "Si 3p": 10, "the rest": 6}, "states_at_the_fermi_level_per_eV_per_atom_of_its_element": {"Zr 4d": 0.56, "Ir 5d": 0.6, "Si 3p": 0.13}}, "ground_state": {"method": "r²SCAN", "program": "our DFT code", "energy_above_hull_meV_per_atom": 17, "magnetic_order": "none"}, "notes_on_the_results": {"notes": ["Within 1.5 eV of the Fermi level the density of states, per eV and atom and averaged over about 0.1 eV, is highest (0.83) at the lower end of that range. Within 1.5 eV of the Fermi level it is lowest (0.17) at −0.35 eV."]}, "run_times": {"this_property": ["Our DFT code, r²SCAN single point with density of states (11 atoms, 324 k-points, 2,057-point k-mesh for the density of states): 22 s on 16 vCPUs (AMD EPYC)."]}}